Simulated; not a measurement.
{"series": "Wet etching by OH⁻, with 3 further water molecules: M(OH)F(H₂O)–NHM(OH)₂(H₂O)", "what_changes": "the element M", "about": "These values are gathered from the members' own records, and the series may have further members that aren't given here. A pair of members is compared in the methods that have both. The methods disagree on it if two put it in opposite orders, each by more than any stated margin, and it's otherwise too close to tell if one is within that margin. Signs are counted likewise. A percentage is null where the mean size is within the margin. Agreement between methods doesn't show that they're right.", "quantities": [{"quantity": "the free-energy barrier at 25 °C, in kJ/mol, as the largest rise from the separate reactants, their complex or an intermediate", "methods_and_checks": ["Each cluster is a free molecule, whose name gives the bond that breaks after a dash, or as atoms 1 and 2 of its SMILES, and one step's rate isn't a film's etch rate. The functionals' values are def2-TZVPD single points by PySCF 2.15.1, in SMD water unless another continuum is named, on B3LYP-D4's structures, which a learned potential proposed, and with B3LYP-D4's vibrations. Any CCSD(T) is Psi4 1.11's DLPNO, with MP2's correction to the basis limit and ωB97M-V's solvation. The separate reactants are the cluster alone, and the etchant with its waters, each at 1 mol/L but for water, which is pure. Every method's barrier is along the path whose top is the lowest found by ωB97M-V, though it may start from a minimum beside that path, and every method's highest free energy is on that same path, which needn't be the lowest by the other methods. These calculations missed their check against measurements. ωB97M-V's barriers are 13 kJ/mol (17%) off on average for molecules in water, and order 49 of 53 clearly different pairs rightly, but its differences are about as far off as the measured ones are large. Against films' etch rates it's 27 kJ/mol (30%) off for Si, Ge and their compounds, and 44 (54%) too low for metals' oxides. It orders only 24 of 35 clear pairs of films rightly, and wrongly makes nitride faster than silica in dilute HF, and Ge slower than Si in H₂O₂.", "A metal starts with at most four neighbours here, fewer than it has in many solids, and so may react far more easily than its film. Its levels include its uptake of water, which is taken to be fast, so they aren't like for like with a nonmetal's. It can take up only the case's own few waters, which it shares with any second metal, so it may still have too few.", "Water's own path also runs in such a bath, so a barrier above water's doesn't mean that this etchant slows the step."], "members": [{"member": "Al(OH)F(H₂O)–NHAl(OH)₂(H₂O)", "note": "Hydrolysis. The cluster's form has NH₂(Al)(Al) and OH(Al) in place of the named form's NH(Al)(Al) and OH₂(Al), since none was found that is clearly lower by ωB97M-V.", "ωB97M-V": 46.4, "PBE0-D3(BJ)": 49.0, "r²SCAN-D4": 43.1, "LC-ωPBE-D3(BJ)": 50.4, "ωB97M-V in C-PCM": 35.0}, {"member": "Ga(OH)F(H₂O)–NHGa(OH)₂(H₂O)", "note": "Hydrolysis. The cluster's form has NH₂(Ga)(Ga) and OH(Ga) in place of the named form's NH(Ga)(Ga) and OH₂(Ga), since none was found that is clearly lower by ωB97M-V.", "ωB97M-V": 54.4, "PBE0-D3(BJ)": 56.3, "r²SCAN-D4": 52.0, "LC-ωPBE-D3(BJ)": 58.2, "ωB97M-V in C-PCM": 43.3}, {"member": "In(OH)F(H₂O)–NHIn(OH)₂(H₂O)", "note": "Hydrolysis. The cluster's form has NH₂(In)(In) and OH(In) in place of the named form's NH(In)(In) and OH₂(In), since none was found that is clearly lower by ωB97M-V.", "ωB97M-V": 67.2, "PBE0-D3(BJ)": 54.6, "r²SCAN-D4": 65.4, "LC-ωPBE-D3(BJ)": 64.4, "ωB97M-V in C-PCM": 66.1}, {"member": "Sc(OH)F(H₂O)–NHSc(OH)₂(H₂O)", "note": "Hydrolysis. The cluster's form has NH₂(Sc)(Sc) and OH(Sc) in place of the named form's NH(Sc)(Sc) and OH₂(Sc), since none was found that is clearly lower by ωB97M-V.", "ωB97M-V": 43.3, "PBE0-D3(BJ)": 48.6, "r²SCAN-D4": 42.6, "LC-ωPBE-D3(BJ)": 46.0, "ωB97M-V in C-PCM": 45.5}], "agreement": {"margin": 4.0, "all methods": {"on_each_member's_sign": {"agree": 4, "disagree": 0}, "on_each_pair's_order": {"agree": 3, "disagree": 1, "too_close_to_tell": 2}}, "PBE0-D3(BJ) against ωB97M-V": {"on_each_member's_sign": {"agree": 4, "disagree": 0}, "on_each_pair's_order": {"agree": 4, "disagree": 0, "too_close_to_tell": 2}, "mean_difference": -0.7, "mean_absolute_difference_as_percent_of_the_mean_size": 10.6, "mean_absolute_difference_in_changes_between_members_as_percent_of_their_mean_size": 68.3}, "r²SCAN-D4 against ωB97M-V": {"on_each_member's_sign": {"agree": 4, "disagree": 0}, "on_each_pair's_order": {"agree": 5, "disagree": 0, "too_close_to_tell": 1}, "mean_difference": -2.05, "mean_absolute_difference_as_percent_of_the_mean_size": 3.9, "mean_absolute_difference_in_changes_between_members_as_percent_of_their_mean_size": 10.5}, "LC-ωPBE-D3(BJ) against ωB97M-V": {"on_each_member's_sign": {"agree": 4, "disagree": 0}, "on_each_pair's_order": {"agree": 5, "disagree": 0, "too_close_to_tell": 1}, "mean_difference": 1.93, "mean_absolute_difference_as_percent_of_the_mean_size": 6.3, "mean_absolute_difference_in_changes_between_members_as_percent_of_their_mean_size": 27.0}, "ωB97M-V in C-PCM against ωB97M-V": {"on_each_member's_sign": {"agree": 4, "disagree": 0}, "on_each_pair's_order": {"agree": 4, "disagree": 0, "too_close_to_tell": 2}, "mean_difference": -5.35, "mean_absolute_difference_as_percent_of_the_mean_size": 12.2, "mean_absolute_difference_in_changes_between_members_as_percent_of_their_mean_size": 63.7}}}, {"quantity": "the path's highest free energy above the separate reactants at 25 °C, in kJ/mol", "methods_and_checks": ["Each cluster is a free molecule, whose name gives the bond that breaks after a dash, or as atoms 1 and 2 of its SMILES, and one step's rate isn't a film's etch rate. The functionals' values are def2-TZVPD single points by PySCF 2.15.1, in SMD water unless another continuum is named, on B3LYP-D4's structures, which a learned potential proposed, and with B3LYP-D4's vibrations. Any CCSD(T) is Psi4 1.11's DLPNO, with MP2's correction to the basis limit and ωB97M-V's solvation. The separate reactants are the cluster alone, and the etchant with its waters, each at 1 mol/L but for water, which is pure. Every method's barrier is along the path whose top is the lowest found by ωB97M-V, though it may start from a minimum beside that path, and every method's highest free energy is on that same path, which needn't be the lowest by the other methods. These calculations missed their check against measurements. ωB97M-V's barriers are 13 kJ/mol (17%) off on average for molecules in water, and order 49 of 53 clearly different pairs rightly, but its differences are about as far off as the measured ones are large. Against films' etch rates it's 27 kJ/mol (30%) off for Si, Ge and their compounds, and 44 (54%) too low for metals' oxides. It orders only 24 of 35 clear pairs of films rightly, and wrongly makes nitride faster than silica in dilute HF, and Ge slower than Si in H₂O₂.", "A metal starts with at most four neighbours here, fewer than it has in many solids, and so may react far more easily than its film. Its levels include its uptake of water, which is taken to be fast, so they aren't like for like with a nonmetal's. It can take up only the case's own few waters, which it shares with any second metal, so it may still have too few.", "Water's own path also runs in such a bath, so a barrier above water's doesn't mean that this etchant slows the step."], "members": [{"member": "Al(OH)F(H₂O)–NHAl(OH)₂(H₂O)", "ωB97M-V": -13.0, "PBE0-D3(BJ)": -8.6, "r²SCAN-D4": -16.1, "LC-ωPBE-D3(BJ)": -1.9, "ωB97M-V in C-PCM": -33.6}, {"member": "Ga(OH)F(H₂O)–NHGa(OH)₂(H₂O)", "ωB97M-V": 3.7, "PBE0-D3(BJ)": 8.3, "r²SCAN-D4": -0.6, "LC-ωPBE-D3(BJ)": 15.9, "ωB97M-V in C-PCM": -18.7}, {"member": "In(OH)F(H₂O)–NHIn(OH)₂(H₂O)", "ωB97M-V": 6.7, "PBE0-D3(BJ)": 14.2, "r²SCAN-D4": -3.7, "LC-ωPBE-D3(BJ)": 20.8, "ωB97M-V in C-PCM": -29.6}, {"member": "Sc(OH)F(H₂O)–NHSc(OH)₂(H₂O)", "ωB97M-V": -54.2, "PBE0-D3(BJ)": -26.2, "r²SCAN-D4": -50.3, "LC-ωPBE-D3(BJ)": -36.3, "ωB97M-V in C-PCM": -80.4}], "agreement": {"margin": 4.0, "all methods": {"on_each_member's_sign": {"agree": 1, "disagree": 2, "too_close_to_tell": 1}, "on_each_pair's_order": {"agree": 4, "disagree": 1, "too_close_to_tell": 1}}, "PBE0-D3(BJ) against ωB97M-V": {"on_each_member's_sign": {"agree": 3, "disagree": 0, "too_close_to_tell": 1}, "on_each_pair's_order": {"agree": 5, "disagree": 0, "too_close_to_tell": 1}, "mean_difference": 11.1, "mean_absolute_difference_as_percent_of_the_mean_size": 57.3, "mean_absolute_difference_in_changes_between_members_as_percent_of_their_mean_size": 37.0}, "r²SCAN-D4 against ωB97M-V": {"on_each_member's_sign": {"agree": 2, "disagree": 0, "too_close_to_tell": 2}, "on_each_pair's_order": {"agree": 5, "disagree": 0, "too_close_to_tell": 1}, "mean_difference": -3.47, "mean_absolute_difference_as_percent_of_the_mean_size": 28.0, "mean_absolute_difference_in_changes_between_members_as_percent_of_their_mean_size": 22.1}, "LC-ωPBE-D3(BJ) against ωB97M-V": {"on_each_member's_sign": {"agree": 2, "disagree": 0, "too_close_to_tell": 2}, "on_each_pair's_order": {"agree": 5, "disagree": 0, "too_close_to_tell": 1}, "mean_difference": 13.8, "mean_absolute_difference_as_percent_of_the_mean_size": 71.3, "mean_absolute_difference_in_changes_between_members_as_percent_of_their_mean_size": 11.2}, "ωB97M-V in C-PCM against ωB97M-V": {"on_each_member's_sign": {"agree": 2, "disagree": 1, "too_close_to_tell": 1}, "on_each_pair's_order": {"agree": 4, "disagree": 0, "too_close_to_tell": 2}, "mean_difference": -26.4, "mean_absolute_difference_as_percent_of_the_mean_size": 136.0, "mean_absolute_difference_in_changes_between_members_as_percent_of_their_mean_size": 25.5}}}]}